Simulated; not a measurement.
{"formula": "Cu3SbSe4", "space_group": "P-43m", "property": "Bader charges", "method": {"name": "r²SCAN, with Bader's analysis of the density", "program": "our DFT code", "known_error": "In our tests on over 100 crystals, our DFT code's and VASP's mean charges of an element differed by 0.01 e in the median, and by about 0.3 e at most, in perchlorates, where our DFT code's match a calculation with all the electrons."}, "notes": ["A Bader charge is not an oxidation state: in a salt it's usually smaller, and in an alloy it also counts how the atoms share the space.", "Our own script averages the atoms' charges, and gives any maximum of the density on a bond between two like atoms of a non-metal or metalloid to those atoms.", "Electrons between the atoms, as in an electride, count as an atom's unless the density has a maximum there.", "The values leave out spin–orbit coupling.", "The remaining notes are on the crystal's structure and ground state.", "r²SCAN puts Cu's and Ag's filled d levels too high, so such a compound's gap is typically 0.6 to 1.1 eV too narrow, and can close."], "structure": {"cell": {"a": 5.658}, "sites": [["Cu", "3c", 0, 0.5, 0.5], ["Sb", "1a", 0, 0, 0], ["Se", "4e", 0.2671, 0.2671, 0.2671]], "relaxed_in": "r²SCAN", "starting_structure": "a guess, made by putting other elements into a known structure and scaling its cell"}, "values": {"mean_charges_e": {"Cu": 0.44, "Sb": 1.02, "Se": -0.58}, "mean_basin_volumes_Å3": {"Cu": 15.0, "Sb": 24.8, "Se": 27.8}}, "ground_state": {"method": "r²SCAN", "program": "our DFT code", "energy_above_hull_meV_per_atom": 0, "magnetic_order": "none"}, "run_times": {"this_property": ["Our DFT code, r²SCAN single point with Bader charges (8 atoms, 500 k-points): 17 s on 4 vCPUs (AMD EPYC)."]}}